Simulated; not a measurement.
{"material": "P6₃mc MgTe(10-10) on F-43m BP(110)", "family": "junctions of semiconductors and insulators", "design": {"substrate": "BP", "film": "MgTe", "fit": 1}, "method": "One abrupt interface between two stoichiometric slabs in vacuum, at 0 K, with the film strained to the substrate. Indices are on the axes of each space group's standard setting. Each crystal was relaxed beforehand in r²SCAN+rVV10 in VASP. The learned potential PET-MAD ranked its faces and endings, and with D3 chose the arrangement, and but for magnetic metals and some other magnets set the film's thinning and inner displacements and each slab's far face, which DFT holds as they are. r²SCAN+rVV10 in our DFT code (PAW, 480 eV, dipole correction) relaxed up to 6 Å on each side of the interface, and the same atoms of each slab alone, for up to three pairs of endings. The values are those of the pair with the highest work of separation less the cost of its two cuts, which is the potential's less what the bare slabs gain in DFT. Band edges are those of the unstrained bulk crystals in HSE06, plus any spin–orbit shift from r²SCAN in VASP, lined up by the atoms' potentials in each slab's middle, and followed to the interface along any field there.", "check_against_measurements": {"summary": "The valence offsets were compared with published measurements on 103 pairs, whatever face was measured, and the conduction offsets on 40, many of them derived from measured gaps. They were 0.91 and 0.93 eV off (root mean square). Half of the valence offsets were within 0.38 eV, but 19 missed by over 1 eV, and the worst by 3.9 eV. Sorted afterwards, those with a face that is said to be made neutral by a partly filled plane, or with a warning of a field, did no better than predicting no change, and those with a gap of over 6 eV were about 1.2 eV off. The work and the dipole are unchecked. About a fifth of the library was added after this comparison: most of its magnets, ordered alloys and semimetals, every crystal of over 24 atoms, and those with Pr, Nd or a noble gas.", "properties": {"valence offset": {"bar": "missed, with a mean error in a change of 0.92 eV, against a bar of 0.35 and 1.76 for predicting no change", "least_change_taken_as_resolved": "0.95 eV"}, "conduction offset": {"bar": "missed, with a mean error in a change of 0.70 eV, against a bar of 0.35 and 1.42 for predicting no change", "least_change_taken_as_resolved": "0.95 eV"}}}, "known_limit": "Our DFT code often warns that a k-mesh, which is shifted off Γ, lacks the crystal's symmetry. For 107 bulk crystals with that warning, the HSE06 gaps were within 0.1 eV of VASP's. Its effect on the slabs is untested.", "warnings": ["Nothing tests how far the two crystals would react in time, or whether this interface could be grown. Other faces, endings or oxygen contents can give very different values."], "substrate": {"formula": "BP", "space_group": "F-43m", "lattice_lengths_A": [4.527, 4.527, 4.527], "face": "(110)", "cells_in_the_ending": 1, "outer_planes_before_relaxing": "BP, BP at 1.6 Å", "on_the_relaxed_bare_face": "each element's outermost atom lies at a depth of 0.0 Å for P and 0.5 Å for B", "hse06_gap_eV": 1.95, "r2scan_rvv10_gap_without_spin_orbit_coupling_eV": 1.38, "spin_orbit_coupling_included": false, "bare_ionisation_energy_eV": 6.09, "bare_electron_affinity_eV": 4.14}, "film": {"formula": "MgTe", "space_group": "P6_3mc", "lattice_lengths_A": [4.554, 4.554, 7.436], "face": "(10-10)", "cells_in_the_ending": 1, "outer_planes_before_relaxing": "MgTe, MgTe at 1.3 Å", "on_the_relaxed_bare_face": "each element's outermost atom lies at a depth of 0.0 Å for Te and 0.9 Å for Mg", "note": "The lattice lengths are the unstrained crystal's, and the bare levels the strained film's.", "hse06_gap_eV": 3.11, "r2scan_rvv10_gap_without_spin_orbit_coupling_eV": 3.15, "spin_orbit_coupling_included": true, "bare_ionisation_energy_eV": 6.26, "bare_electron_affinity_eV": 3.15}, "fit": "3 cells of MgTe(10-10) on 7 of BP(110), with [1-210] along [001], in 101.4 Å² and 256 atoms; the film is strained by +0.4% and −0.6% in the plane and +0.0% along its normal", "values": {"valence_offset_eV": -0.22, "conduction_offset_eV": 0.94, "work_of_separation_J_per_m2": 0.6, "shortest_distance_across_A": 2.35, "interface_dipole_eV": -0.04, "alignment": "straddling (type I), with the lower conduction edge in BP and the higher valence edge in BP"}, "standard_errors": {}, "definitions": {"valence_offset_eV": "The film's valence edge less the substrate's.", "conduction_offset_eV": "The film's conduction edge less the substrate's.", "work_of_separation_J_per_m2": "The energy to part the interface into two relaxed slabs, with the film still strained.", "shortest_distance_across_A": "The shortest distance between an atom of the substrate and one of the film.", "interface_dipole_eV": "How far joining raises the film's levels against the substrate's, from where a common vacuum level puts them."}, "search": ["the learned potential PET-MAD, with D3's dispersion, relaxed 32 placings, and has a work of separation of 0.65 J/m² for this one", "BP ends, before relaxing and in one cell of its face, in BP, BP at 1.6 Å", "MgTe ends, before relaxing and in one cell of its face, in MgTe, MgTe at 1.3 Å"], "other_endings": [], "bonding": "shortest distance across 2.35 Å (Te–B, the film's atom first); contacts within 1.17 times their covalent radii and 0.7 Å of both atoms' shortest: Te–B 3.0 per nm² at 2.35–2.42 Å, Mg–P 3.0 per nm² at 2.61–2.74 Å", "structure": {"cell_A": [[0.0, 4.527, 0.0], [-22.407, 0.0, 0.0], [0.0, 0.0, 53.76]], "symbols": "B P B P B P B P B P B P B P B P B P B P B P B P B P B P B P B P B P B P B P B P B P B P B P B P B P B P B P B P B P B P B P B P B P B P B P B P B P B P B P B P B P B P B P B P B P B P B P B P B P B P B P B P B P B P B P B P B P B P B P B P B P B P B P B P B P B P B P B P B P B P B P B P B P B P B P B P B P B P B P B P B P B P B P B P B P B P B P B P B P B P B P B P B P B P B P B P B P B P Mg Te Mg Te Mg Te Mg Te Mg Te Mg Te Mg Te Mg Te Mg Te Mg Te Mg Te Mg Te Mg Te Mg Te Mg Te Mg Te Mg Te Mg Te Mg Te Mg Te Mg Te Mg Te Mg Te Mg Te Mg Te Mg Te Mg Te Mg Te Mg Te Mg Te", "substrate_atoms": 196, "positions_from_the_learned_potential_A": [[-17.6, 2.03, 7.2], [-19.21, 1.09, 6.73], [-19.21, 0.0, 8.45], [-17.61, 3.43, 8.47], [-17.6, 2.26, 10.08], [-19.21, 1.13, 10.07], [-19.21, 0.0, 11.67], [-17.61, 3.4, 11.67], [-17.61, 2.26, 13.27], [-19.21, 1.13, 13.27], [-19.21, 0.0, 14.87], [-17.61, 3.4, 14.87], [-17.61, 2.26, 16.47], [-19.21, 1.13, 16.47], [-19.21, 0.0, 18.08], [-17.61, 3.4, 18.08], [-17.61, 2.26, 19.68], [-19.21, 1.13, 19.68], [-19.21, 0.0, 21.28], [-17.61, 3.4, 21.28], [-17.6, 2.27, 22.88], [-19.21, 1.14, 22.87], [-19.2, 0.0, 24.47], [-17.59, 3.4, 24.48], [-17.57, 2.28, 26.09], [-19.18, 1.19, 26.06], [-19.16, 4.35, 27.35], [-17.6, 3.37, 27.79], [-14.4, 2.03, 7.2], [-16.0, 1.09, 6.73], [-16.01, 0.0, 8.45], [-14.4, 3.43, 8.47], [-14.4, 2.26, 10.08], [-16.0, 1.13, 10.07], [-16.01, 0.0, 11.67], [-14.4, 3.4, 11.67], [-14.4, 2.26, 13.27], [-16.01, 1.13, 13.27], [-16.01, 0.0, 14.87], [-14.4, 3.4, 14.87], [-14.4, 2.26, 16.47], [-16.01, 1.13, 16.47], [-16.01, 0.0, 18.08], [-14.4, 3.4, 18.08], [-14.4, 2.26, 19.68], [-16.01, 1.13, 19.68], [-16.01, 0.0, 21.28], [-14.4, 3.4, 21.28], [-14.41, 2.26, 22.86], [-16.01, 1.13, 22.88], [-16.0, 0.0, 24.49], [-14.42, 3.38, 24.46], [-14.4, 2.24, 26.04], [-15.99, 1.12, 26.13], [-15.92, 4.46, 27.71], [-14.32, 3.35, 27.65], [-11.2, 2.03, 7.2], [-12.8, 1.09, 6.73], [-12.8, 0.0, 8.45], [-11.2, 3.43, 8.47], [-11.2, 2.26, 10.08], [-12.8, 1.13, 10.07], [-12.8, 0.0, 11.67], [-11.2, 3.4, 11.67], [-11.2, 2.26, 13.27], [-12.8, 1.13, 13.27], [-12.8, 0.0, 14.87], [-11.2, 3.4, 14.87], [-11.2, 2.26, 16.47], [-12.8, 1.13, 16.47], [-12.8, 0.0, 18.08], [-11.2, 3.4, 18.08], [-11.2, 2.26, 19.68], [-12.8, 1.13, 19.68], [-12.8, 0.0, 21.28], [-11.2, 3.4, 21.28], [-11.2, 2.25, 22.85], [-12.81, 1.14, 22.85], [-12.81, 4.51, 24.42], [-11.21, 3.4, 24.41], [-11.21, 2.25, 25.97], [-12.8, 1.16, 25.99], [-12.79, 4.32, 27.27], [-11.25, 3.31, 27.66], [-8.0, 2.03, 7.2], [-9.6, 1.09, 6.73], [-9.6, 0.0, 8.45], [-8.0, 3.43, 8.47], [-8.0, 2.26, 10.08], [-9.6, 1.13, 10.07], [-9.6, 0.0, 11.67], [-8.0, 3.4, 11.67], [-8.0, 2.26, 13.27], [-9.6, 1.13, 13.27], [-9.6, 0.0, 14.87], [-8.0, 3.4, 14.87], [-8.0, 2.26, 16.47], [-9.6, 1.13, 16.47], [-9.6, 0.0, 18.08], [-8.0, 3.4, 18.08], [-8.0, 2.26, 19.68], [-9.6, 1.13, 19.68], [-9.6, 0.0, 21.28], [-8.0, 3.4, 21.28], [-8.0, 2.26, 22.87], [-9.6, 1.13, 22.86], [-9.6, 4.51, 24.43], [-8.0, 3.38, 24.48], [-8.03, 2.24, 26.09], [-9.63, 1.14, 26.03], [-9.65, 4.28, 27.32], [-8.08, 3.37, 27.73], [-4.8, 2.03, 7.2], [-6.4, 1.09, 6.73], [-6.4, 0.0, 8.45], [-4.8, 3.43, 8.47], [-4.8, 2.26, 10.08], [-6.4, 1.13, 10.07], [-6.4, 0.0, 11.67], [-4.8, 3.4, 11.67], [-4.8, 2.26, 13.27], [-6.4, 1.13, 13.27], [-6.4, 0.0, 14.87], [-4.8, 3.4, 14.87], [-4.8, 2.26, 16.47], [-6.4, 1.13, 16.47], [-6.4, 0.0, 18.08], [-4.8, 3.4, 18.08], [-4.8, 2.26, 19.68], [-6.4, 1.13, 19.68], [-6.4, 0.0, 21.28], [-4.8, 3.4, 21.28], [-4.81, 2.27, 22.89], [-6.4, 1.13, 22.89], [-6.41, 0.0, 24.51], [-4.81, 3.4, 24.49], [-4.84, 2.28, 26.1], [-6.42, 1.13, 26.15], [-6.49, 4.5, 27.73], [-4.83, 3.38, 27.78], [-1.6, 2.03, 7.2], [-3.2, 1.09, 6.73], [-3.2, 0.0, 8.45], [-1.6, 3.43, 8.47], [-1.6, 2.26, 10.08], [-3.2, 1.13, 10.07], [-3.2, 0.0, 11.67], [-1.6, 3.4, 11.67], [-1.6, 2.26, 13.27], [-3.2, 1.13, 13.27], [-3.2, 0.0, 14.87], [-1.6, 3.4, 14.87], [-1.6, 2.26, 16.47], [-3.2, 1.13, 16.47], [-3.2, 0.0, 18.08], [-1.6, 3.4, 18.08], [-1.6, 2.26, 19.68], [-3.2, 1.13, 19.68], [-3.2, 0.0, 21.28], [-1.6, 3.4, 21.28], [-1.6, 2.27, 22.89], [-3.2, 1.14, 22.88], [-3.21, 0.0, 24.49], [-1.6, 3.4, 24.5], [-1.59, 2.28, 26.13], [-3.22, 1.18, 26.1], [-3.21, 4.33, 27.4], [-1.62, 3.4, 27.79], [-20.81, 2.03, 7.2], [-22.41, 1.09, 6.73], [-22.41, 0.0, 8.45], [-20.81, 3.43, 8.47], [-20.81, 2.26, 10.08], [-22.41, 1.13, 10.07], [0.0, 0.0, 11.67], [-20.81, 3.4, 11.67], [-20.81, 2.26, 13.27], [0.0, 1.13, 13.27], [0.0, 0.0, 14.87], [-20.81, 3.4, 14.87], [-20.81, 2.26, 16.47], [0.0, 1.13, 16.47], [0.0, 0.0, 18.08], [-20.81, 3.4, 18.08], [-20.81, 2.26, 19.68], [0.0, 1.13, 19.68], [0.0, 0.0, 21.28], [-20.81, 3.4, 21.28], [-20.81, 2.27, 22.88], [-0.0, 1.13, 22.89], [-0.0, 0.01, 24.51], [-20.81, 3.4, 24.48], [-20.8, 2.27, 26.07], [-22.4, 1.14, 26.14], [-22.39, 4.51, 27.71], [-20.75, 3.38, 27.7], [-1.48, 3.44, 46.15], [-18.92, 3.44, 47.03], [-19.61, 1.18, 45.6], [-0.07, 1.18, 45.45], [-0.99, 1.19, 42.8], [-18.71, 1.19, 42.9], [-19.62, 3.46, 41.54], [-0.0, 3.45, 41.54], [-0.95, 3.45, 38.91], [-18.68, 3.46, 38.92], [-19.62, 1.19, 37.6], [-0.0, 1.19, 37.59], [-0.95, 1.19, 34.97], [-18.68, 1.19, 34.98], [-19.68, 3.46, 33.72], [-0.02, 3.41, 33.65], [-0.86, 3.23, 30.94], [-18.75, 4.05, 31.21], [-19.4, 1.95, 29.55], [-22.12, 0.94, 29.82], [-16.42, 3.44, 46.15], [-11.45, 3.44, 47.03], [-12.14, 1.18, 45.6], [-15.01, 1.18, 45.45], [-15.93, 1.19, 42.8], [-11.24, 1.19, 42.9], [-12.15, 3.46, 41.54], [-14.94, 3.45, 41.54], [-15.89, 3.45, 38.91], [-11.21, 3.46, 38.92], [-12.15, 1.19, 37.6], [-14.94, 1.19, 37.59], [-15.89, 1.19, 34.97], [-11.21, 1.19, 34.98], [-12.08, 3.47, 33.6], [-14.89, 3.42, 33.68], [-16.15, 3.24, 31.2], [-11.21, 3.91, 31.01], [-12.43, 1.78, 29.59], [-15.26, 0.94, 29.81], [-8.95, 3.44, 46.15], [-3.98, 3.44, 47.03], [-4.68, 1.18, 45.6], [-7.54, 1.18, 45.45], [-8.46, 1.19, 42.8], [-3.77, 1.19, 42.9], [-4.68, 3.46, 41.54], [-7.47, 3.45, 41.54], [-8.42, 3.45, 38.91], [-3.74, 3.46, 38.92], [-4.68, 1.19, 37.6], [-7.47, 1.19, 37.59], [-8.42, 1.19, 34.97], [-3.74, 1.19, 34.98], [-4.79, 3.47, 33.7], [-7.58, 3.4, 33.47], [-8.42, 3.2, 30.56], [-3.45, 4.06, 31.31], [-4.24, 1.89, 29.85], [-6.83, 0.87, 29.89]], "relaxed_positions_A": [[-17.6, 2.03, 7.2], [-19.21, 1.09, 6.73], [-19.21, 0.0, 8.45], [-17.61, 3.43, 8.47], [-17.6, 2.26, 10.08], [-19.21, 1.13, 10.07], [-19.21, 0.0, 11.67], [-17.61, 3.4, 11.67], [-17.61, 2.26, 13.27], [-19.21, 1.13, 13.27], [-19.21, 0.0, 14.87], [-17.61, 3.4, 14.87], [-17.61, 2.26, 16.47], [-19.21, 1.13, 16.47], [-19.21, 0.0, 18.08], [-17.61, 3.4, 18.08], [-17.61, 2.26, 19.68], [-19.21, 1.13, 19.68], [-19.21, 0.0, 21.28], [-17.61, 3.4, 21.28], [-17.6, 2.27, 22.88], [-19.2, 1.14, 22.88], [-19.19, -0.01, 24.47], [-17.58, 3.4, 24.49], [-17.56, 2.28, 26.1], [-19.17, 1.19, 26.07], [-19.15, 4.32, 27.34], [-17.58, 3.34, 27.82], [-14.4, 2.03, 7.2], [-16.0, 1.09, 6.73], [-16.01, 0.0, 8.45], [-14.4, 3.43, 8.47], [-14.4, 2.26, 10.08], [-16.0, 1.13, 10.07], [-16.01, 0.0, 11.67], [-14.4, 3.4, 11.67], [-14.4, 2.26, 13.27], [-16.01, 1.13, 13.27], [-16.01, 0.0, 14.87], [-14.4, 3.4, 14.87], [-14.4, 2.26, 16.47], [-16.01, 1.13, 16.47], [-16.01, 0.0, 18.08], [-14.4, 3.4, 18.08], [-14.4, 2.26, 19.68], [-16.01, 1.13, 19.68], [-16.01, 0.0, 21.28], [-14.4, 3.4, 21.28], [-14.41, 2.26, 22.86], [-16.01, 1.13, 22.89], [-16.0, 0.0, 24.5], [-14.41, 3.38, 24.46], [-14.39, 2.23, 26.04], [-15.98, 1.11, 26.15], [-15.92, 4.46, 27.72], [-14.32, 3.33, 27.68], [-11.2, 2.03, 7.2], [-12.8, 1.09, 6.73], [-12.8, 0.0, 8.45], [-11.2, 3.43, 8.47], [-11.2, 2.26, 10.08], [-12.8, 1.13, 10.07], [-12.8, 0.0, 11.67], [-11.2, 3.4, 11.67], [-11.2, 2.26, 13.27], [-12.8, 1.13, 13.27], [-12.8, 0.0, 14.87], [-11.2, 3.4, 14.87], [-11.2, 2.26, 16.47], [-12.8, 1.13, 16.47], [-12.8, 0.0, 18.08], [-11.2, 3.4, 18.08], [-11.2, 2.26, 19.68], [-12.8, 1.13, 19.68], [-12.8, 0.0, 21.28], [-11.2, 3.4, 21.28], [-11.2, 2.25, 22.85], [-12.81, 1.14, 22.86], [-12.81, 4.49, 24.42], [-11.2, 3.39, 24.42], [-11.21, 2.23, 25.96], [-12.8, 1.15, 25.99], [-12.78, 4.28, 27.24], [-11.24, 3.26, 27.66], [-8.0, 2.03, 7.2], [-9.6, 1.09, 6.73], [-9.6, 0.0, 8.45], [-8.0, 3.43, 8.47], [-8.0, 2.26, 10.08], [-9.6, 1.13, 10.07], [-9.6, 0.0, 11.67], [-8.0, 3.4, 11.67], [-8.0, 2.26, 13.27], [-9.6, 1.13, 13.27], [-9.6, 0.0, 14.87], [-8.0, 3.4, 14.87], [-8.0, 2.26, 16.47], [-9.6, 1.13, 16.47], [-9.6, 0.0, 18.08], [-8.0, 3.4, 18.08], [-8.0, 2.26, 19.68], [-9.6, 1.13, 19.68], [-9.6, 0.0, 21.28], [-8.0, 3.4, 21.28], [-7.99, 2.26, 22.88], [-9.59, 1.13, 22.86], [-9.6, 4.5, 24.44], [-8.0, 3.38, 24.5], [-8.03, 2.23, 26.1], [-9.63, 1.13, 26.04], [-9.64, 4.25, 27.31], [-8.08, 3.35, 27.75], [-4.8, 2.03, 7.2], [-6.4, 1.09, 6.73], [-6.4, 0.0, 8.45], [-4.8, 3.43, 8.47], [-4.8, 2.26, 10.08], [-6.4, 1.13, 10.07], [-6.4, 0.0, 11.67], [-4.8, 3.4, 11.67], [-4.8, 2.26, 13.27], [-6.4, 1.13, 13.27], [-6.4, 0.0, 14.87], [-4.8, 3.4, 14.87], [-4.8, 2.26, 16.47], [-6.4, 1.13, 16.47], [-6.4, 0.0, 18.08], [-4.8, 3.4, 18.08], [-4.8, 2.26, 19.68], [-6.4, 1.13, 19.68], [-6.4, 0.0, 21.28], [-4.8, 3.4, 21.28], [-4.81, 2.27, 22.89], [-6.4, 1.13, 22.9], [-6.41, 0.0, 24.52], [-4.81, 3.4, 24.5], [-4.83, 2.27, 26.11], [-6.42, 1.12, 26.16], [-6.48, 4.49, 27.73], [-4.82, 3.36, 27.79], [-1.6, 2.03, 7.2], [-3.2, 1.09, 6.73], [-3.2, 0.0, 8.45], [-1.6, 3.43, 8.47], [-1.6, 2.26, 10.08], [-3.2, 1.13, 10.07], [-3.2, 0.0, 11.67], [-1.6, 3.4, 11.67], [-1.6, 2.26, 13.27], [-3.2, 1.13, 13.27], [-3.2, 0.0, 14.87], [-1.6, 3.4, 14.87], [-1.6, 2.26, 16.47], [-3.2, 1.13, 16.47], [-3.2, 0.0, 18.08], [-1.6, 3.4, 18.08], [-1.6, 2.26, 19.68], [-3.2, 1.13, 19.68], [-3.2, 0.0, 21.28], [-1.6, 3.4, 21.28], [-1.6, 2.27, 22.89], [-3.2, 1.14, 22.89], [-3.2, -0.0, 24.49], [-1.59, 3.4, 24.51], [-1.6, 2.27, 26.13], [-3.21, 1.18, 26.1], [-3.2, 4.31, 27.39], [-1.61, 3.36, 27.83], [-20.81, 2.03, 7.2], [-22.41, 1.09, 6.73], [-22.41, 0.0, 8.45], [-20.81, 3.43, 8.47], [-20.81, 2.26, 10.08], [-22.41, 1.13, 10.07], [0.0, 0.0, 11.67], [-20.81, 3.4, 11.67], [-20.81, 2.26, 13.27], [0.0, 1.13, 13.27], [0.0, 0.0, 14.87], [-20.81, 3.4, 14.87], [-20.81, 2.26, 16.47], [0.0, 1.13, 16.47], [0.0, 0.0, 18.08], [-20.81, 3.4, 18.08], [-20.81, 2.26, 19.68], [0.0, 1.13, 19.68], [0.0, 0.0, 21.28], [-20.81, 3.4, 21.28], [-20.81, 2.27, 22.88], [-0.0, 1.13, 22.9], [0.0, 0.01, 24.52], [-20.81, 3.4, 24.49], [-20.79, 2.26, 26.08], [-22.4, 1.14, 26.16], [-22.39, 4.49, 27.71], [-20.74, 3.37, 27.73], [-1.49, 3.47, 46.21], [-18.93, 3.47, 47.1], [-19.62, 1.21, 45.67], [-0.08, 1.21, 45.52], [-1.0, 1.22, 42.87], [-18.72, 1.22, 42.96], [-19.63, 3.49, 41.61], [-0.01, 3.48, 41.6], [-0.96, 3.48, 38.98], [-18.69, 3.48, 38.99], [-19.63, 1.22, 37.66], [-0.01, 1.22, 37.66], [-0.96, 1.22, 35.03], [-18.69, 1.22, 35.04], [-19.69, 3.49, 33.79], [-0.03, 3.44, 33.71], [-0.89, 3.18, 31.03], [-18.78, 4.12, 31.26], [-19.53, 2.01, 29.67], [-22.18, 0.89, 29.86], [-16.43, 3.47, 46.21], [-11.46, 3.47, 47.1], [-12.16, 1.21, 45.67], [-15.02, 1.21, 45.52], [-15.94, 1.22, 42.87], [-11.25, 1.22, 42.96], [-12.16, 3.49, 41.61], [-14.95, 3.48, 41.6], [-15.9, 3.48, 38.98], [-11.22, 3.48, 38.99], [-12.16, 1.22, 37.66], [-14.95, 1.22, 37.66], [-15.9, 1.22, 35.03], [-11.22, 1.22, 35.04], [-12.08, 3.5, 33.66], [-14.91, 3.44, 33.7], [-16.19, 3.2, 31.25], [-11.22, 4.04, 31.04], [-12.52, 1.93, 29.68], [-15.29, 0.9, 29.85], [-8.96, 3.47, 46.21], [-4.0, 3.47, 47.1], [-4.69, 1.21, 45.67], [-7.55, 1.21, 45.52], [-8.47, 1.22, 42.87], [-3.79, 1.22, 42.96], [-4.69, 3.49, 41.61], [-7.48, 3.48, 41.6], [-8.43, 3.48, 38.98], [-3.75, 3.48, 38.99], [-4.69, 1.22, 37.66], [-7.48, 1.22, 37.66], [-8.43, 1.22, 35.03], [-3.75, 1.22, 35.04], [-4.79, 3.5, 33.76], [-7.59, 3.42, 33.51], [-8.43, 3.18, 30.66], [-3.45, 4.11, 31.35], [-4.28, 1.94, 29.92], [-6.84, 0.85, 29.91]], "largest_force_eV_per_A": 0.021}, "run_times": ["structure search with the learned potential PET-MAD and D3 (256 atoms): 607 s on 16 vCPUs (AMD EPYC).", "r²SCAN+rVV10 potentials and edges of a bulk crystal in our DFT code, 2 runs (2 to 4 atoms): 6 to 13 s each on 16 vCPUs (AMD EPYC, Intel Xeon).", "HSE06 band edges of a bulk crystal in our DFT code, 2 runs (2 to 4 atoms): 7 to 11 s each on 16 vCPUs (AMD EPYC, Intel Xeon).", "r²SCAN+rVV10 relaxation of a slab in our DFT code, 3 runs (60 to 256 atoms): 63 to 1,544 s each on 16 vCPUs (Intel Xeon).", "r²SCAN+rVV10 single point of a slab in our DFT code, 3 runs (60 to 256 atoms): 76 to 624 s each on 16 vCPUs (Intel Xeon)."]}